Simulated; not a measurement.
{"formula": "ScMgPd", "space_group": "Cmcm", "property": "plasma frequency and Fermi velocity", "method": {"name": "r²SCAN", "program": "The DFT code and BoltzTraP2 26.3.1", "known_error": "In our tests on 28 metals, its plasma frequencies missed the measured ones by 13% in the median and were mostly too high, most of all in the magnets Fe and FeSn, at 1.7 and 2.6 times the measured."}, "notes": ["BoltzTraP2 interpolated the bands from 749 irreducible k-points. The sums over the Fermi surface are at 300 K, without spin–orbit coupling. The plasma frequency is Drude's, unscreened. All electrons are taken to have one mean free path λ, which isn't calculated. Correlations that make electrons heavier are left out."], "values": {"plasma_frequency_eV": 4.5, "rms_fermi_velocity_1e5_m_per_s": 4.68, "resistivity_times_mean_free_path_1e-16_ohm_m2": 12.7, "lowest_plasma_frequency_eV": 4.05, "highest_plasma_frequency_eV": 5.2, "resistivity_times_mean_free_path_along_best_axis_1e-16_ohm_m2": 10.7, "resistivity_times_mean_free_path_along_worst_axis_1e-16_ohm_m2": 14.5}, "structure": {"cell": {"a": 4.393, "b": 9.184, "c": 5.641}, "sites": [["Sc", "4c", 0, 0.2999, 0.25], ["Mg", "4a", 0, 0, 0], ["Pd", "4c", 0, 0.6085, 0.25]], "relaxed_in": "r²SCAN", "starting_structure": "a guess, made by putting other elements into another crystal's structure, and relaxing or resizing it with learned potentials"}, "ground_state": {"method": "r²SCAN", "program": "dft", "energy_above_hull_meV_per_atom": 2, "magnetic_order": "none"}, "notes_on_the_results": {"notes": ["The plasma frequency is 5.20 eV along a, 4.17 along c and 4.05 along b, with a root mean square of 4.50. On their own k-mesh, these sums have 0.67 states per eV and atom at the Fermi level.", "The resistivity times λ is 10.7 × 10⁻¹⁶ Ω m² along a, 13.4 along c and 14.5 along b, with a harmonic mean of 12.7."]}, "run_times": {"this_property": ["r²SCAN single point with band energies (6 atoms, 480 k-points, bands at 120 k-points): 12 s on 4 vCPUs (AMD EPYC).", "r²SCAN single point with band energies, 4 runs (6 atoms, 480 k-points): from 7 s (bands at 308 k-points) to 9 s (bands at 320 k-points) on 16 vCPUs (AMD EPYC), summing to 33 s.", "BoltzTraP2, band interpolation and Boltzmann transport, 3 runs (6 atoms, 5 bands): from 6 s (308 irreducible k-points) to 7 s (120 irreducible k-points) on 4 vCPUs (Intel Xeon), summing to 19 s.", "Together these used 11 vCPU-minutes."]}}